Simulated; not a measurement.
{"material": "R-3m PdCoO₂(0001) on P-31m CdAs₂O₆(10-12)", "family": "metals on semiconductors and insulators", "design": {"substrate": "CdAs2O6", "film": "PdCoO2", "fit": 1}, "method": "One abrupt interface between two stoichiometric slabs in vacuum, at 0 K, with the film strained to the substrate. Indices are on the axes of each space group's standard setting. Each crystal was relaxed beforehand in r²SCAN+rVV10 in VASP. The learned potential PET-MAD ranked its faces and endings, and with D3 chose the arrangement, and but for magnetic metals and some other magnets set the film's thinning and inner displacements and each slab's far face, which DFT holds as they are. r²SCAN+rVV10 in our DFT code (PAW, 480 eV, dipole correction) relaxed up to 6 Å on each side of the interface, and the same atoms of each slab alone, for up to three pairs of endings. The values are those of the pair with the highest work of separation less the cost of its two cuts, which is the potential's less what the bare slabs gain in DFT. Band edges are those of the unstrained bulk crystals in HSE06, plus any spin–orbit shift from r²SCAN in VASP, lined up by the atoms' potentials in each slab's middle, and followed to the interface along any field there.", "check_against_measurements": {"summary": "The barriers were compared with published measurements on 249 pairs, whatever face was measured and with a pair's two barriers related by its measured gap, and were 0.45 eV off for electrons and 0.53 for holes (root mean square), with the largest misses on wide gaps. Their differences between two substrates under one metal beat predicting none, though for electrons only narrowly without the gaps of over 5 eV, but those between two metals on one substrate didn't: they were 0.44 eV off against 0.38, though 70% of those measured at 0.2 eV or more had the right sign. The works were compared with those of 62 pairs, mostly from liquid drops on ceramics or glass and then raised by 28% (the median by which the solid metals' calculated surface energies exceed their liquids' measured surface tensions), and were 0.76 J/m² too high on average, most of all on nitrides, SiC and diamond, and their differences were worse than predicting none (1.04 against 0.54 J/m²). The dipole is unchecked. Where two metals' barriers were calculated to differ by 0.65 eV or more, the measured difference was typically a third of that, so a ranking of metals is the calculation's, and may not hold in real contacts. The 25 electron barriers that were calculated at 0.6 eV or less, with 1.5 eV or more for holes, were 0.5 eV too low on average. About a fifth of the library was added after this comparison: most of its magnets, ordered alloys and semimetals, every crystal of over 24 atoms, and those with Pr, Nd or a noble gas. Eleven electron barriers with those metals, seven of them Cr's, were then 0.77 eV off, or 0.43 without Cr on BN, which was 2.2 eV too low. Three more were stopped unfinished.", "properties": {"electron barrier": {"bar": "missed, with an error in a change of substrate of 0.63 eV, against a bar of 0.40 and 1.31 for predicting no change", "least_change_taken_as_resolved": "0.65 eV"}, "hole barrier": {"bar": "missed, with an error in a change of substrate of 0.80 eV, against a bar of 0.40 and 1.71 for predicting no change", "least_change_taken_as_resolved": "0.8 eV"}}, "failed": {"a barrier's change between two metals on one substrate": "an error of 0.44 eV, against a bar of 0.40 and 0.38 for predicting no change", "work of separation": "an error in a change of 1.04 J/m², against a bar of 0.45 and 0.54 for predicting no change"}}, "known_limit": "Against measurements of liquid metals on crystals with a gap, this method's works of separation did worse than predicting no change. They are those of ideal, clean faces, and can be many times the measured ones, above all on diamond, SiC and nitrides.", "warnings": ["Nothing tests how far the two crystals would react in time, or whether this interface could be grown. Other faces, endings or oxygen contents can give very different values."], "caution": "Some of these results are doubtful; see the notes after them.", "substrate": {"formula": "CdAs2O6", "space_group": "P-31m", "lattice_lengths_A": [4.844, 4.844, 4.877], "face": "(10-12)", "cells_in_the_ending": 1, "outer_planes_before_relaxing": "AsO, O at 0.5 Å, CdO₂ at 0.9 Å, AsO at 1.5 Å", "on_the_relaxed_bare_face": "each element's outermost atom lies at a depth of 0.0 Å for O, 0.7 Å for As and 1.0 Å for Cd", "hse06_gap_eV": 4.22, "r2scan_rvv10_gap_without_spin_orbit_coupling_eV": 3.05, "spin_orbit_coupling_included": true, "bare_ionisation_energy_eV": 9.15, "bare_electron_affinity_eV": 4.93}, "film": {"formula": "PdCoO2", "space_group": "R-3m", "lattice_lengths_A": [2.817, 2.817, 17.74], "face": "(0001)", "cells_in_the_ending": 1, "outer_planes_before_relaxing": "Pd, O at 2.0 Å, Co at 3.0 Å", "on_the_relaxed_bare_face": "each element's outermost atom lies at a depth of 0.0 Å for Pd, 2.1 Å for O and 3.0 Å for Co", "note": "The lattice lengths are the unstrained crystal's, and the bare levels the strained film's.", "bare_work_function_eV": 4.6}, "fit": "14 cells of PdCoO₂(0001) on 2 of CdAs₂O₆(10-12), with [10-10] along [1-210], in 94.0 Å² and 274 atoms; the film is strained by −0.7% and −1.6% in the plane and +0.7% along its normal", "values": {"electron_barrier_eV": 0.68, "hole_barrier_eV": 3.54, "work_of_separation_J_per_m2": 2.33, "shortest_distance_across_A": 1.95, "interface_dipole_eV": -1.02}, "standard_errors": {}, "definitions": {"electron_barrier_eV": "The substrate's conduction edge less the Fermi level.", "hole_barrier_eV": "The Fermi level less the substrate's valence edge.", "work_of_separation_J_per_m2": "The energy to part the interface into two relaxed slabs, with the film still strained.", "shortest_distance_across_A": "The shortest distance between an atom of the substrate and one of the film.", "interface_dipole_eV": "How far joining raises the film's levels against the substrate's, from where a common vacuum level puts them."}, "search": ["the learned potential PET-MAD, with D3's dispersion, relaxed 32 placings of 2 pairs of endings, and has a work of separation of 2.18 J/m² for this one", "CdAs₂O₆ ends, before relaxing and in one cell of its face, in AsO, O at 0.5 Å, CdO₂ at 0.9 Å, AsO at 1.5 Å", "PdCoO₂ ends, before relaxing and in one cell of its face, in Pd, O at 2.0 Å, Co at 3.0 Å"], "other_endings": [], "bonding": "shortest distance across 1.95 Å (Pd–O, the film's atom first); contacts within 1.17 times their covalent radii and 0.7 Å of both atoms' shortest: Pd–O 8.5 per nm² at 1.95–2.23 Å, Pd–As 4.3 per nm² at 2.25–2.71 Å, Pd–Cd 3.2 per nm² at 2.62–2.82 Å", "structure": {"cell_A": [[4.844, 0.0, 0.0], [0.0, 19.41, 0.0], [0.0, 0.0, 43.2]], "symbols": "O As O O Cd O O As O O As O O Cd O O As O O As O O Cd O O As O O As O O Cd O O As O O As O O Cd O O As O O As O O Cd O O As O O As O O Cd O O As O O As O O Cd O O As O O As O O Cd O O As O O As O O Cd O O As O O As O O Cd O O As O O As O O Cd O O As O O As O O Cd O O As O O As O O Cd O O As O O As O O Cd O O As O O As O O Cd O O As O O As O O Cd O O As O O As O O Cd O O As O O Co O Pd O Co O Pd O Co O Pd O Co O Pd O Co O Pd O Co O Pd O Co O Pd O Co O Pd O Co O Pd O Co O Pd O Co O Pd O Co O Pd O Co O Pd O Co O Pd O Co O Pd O Co O Pd O Co O Pd O Co O Pd O Co O Pd O Co O Pd O Co O Pd O Co O Pd O Co O Pd O Co O Pd O Co O Pd O Co O Pd O Co O Pd O Co O Pd", "substrate_atoms": 162, "positions_from_the_learned_potential_A": [[0.5, 5.21, 6.59], [0.31, 3.6, 7.28], [4.35, 2.3, 6.6], [3.32, 6.84, 7.31], [4.79, 0.38, 7.63], [1.75, 3.0, 7.83], [0.88, 7.8, 7.79], [4.8, 6.2, 8.09], [4.26, 4.43, 8.56], [2.99, 9.19, 8.63], [2.41, 7.42, 8.76], [1.48, 5.88, 9.08], [0.92, 0.79, 9.55], [2.41, 3.83, 9.71], [3.92, 6.79, 9.62], [3.36, 1.66, 10.05], [2.44, 0.09, 10.3], [1.81, 8.1, 10.39], [0.62, 3.01, 10.88], [0.01, 1.29, 11.05], [3.95, 9.41, 11.27], [3.34, 4.39, 11.65], [0.0, 7.33, 11.67], [1.53, 0.62, 11.82], [0.91, 5.28, 12.17], [4.84, 3.71, 12.44], [4.24, 1.99, 12.62], [3.02, 6.64, 12.96], [2.42, 4.92, 13.14], [1.51, 3.35, 13.41], [0.91, 8.0, 13.75], [2.42, 1.28, 13.85], [3.93, 4.25, 13.94], [3.33, 8.91, 14.28], [2.42, 7.34, 14.55], [1.82, 5.61, 14.73], [0.6, 0.56, 15.07], [0.0, 8.55, 15.25], [3.93, 6.98, 15.52], [3.33, 1.93, 15.86], [4.84, 4.9, 15.95], [1.51, 7.88, 16.05], [0.91, 2.83, 16.39], [4.84, 1.26, 16.66], [4.24, 9.24, 16.84], [3.02, 4.19, 17.18], [2.42, 2.47, 17.36], [1.51, 0.9, 17.63], [0.91, 5.55, 17.97], [2.42, 8.53, 18.06], [3.93, 1.8, 18.15], [3.33, 6.46, 18.49], [2.42, 4.89, 18.76], [1.82, 3.16, 18.95], [0.6, 7.82, 19.29], [0.0, 6.09, 19.47], [3.93, 4.52, 19.74], [3.31, 9.15, 20.04], [4.83, 2.47, 20.18], [1.51, 5.41, 20.26], [0.92, 0.42, 20.7], [4.83, 8.52, 20.83], [4.25, 6.79, 21.04], [3.07, 1.75, 21.56], [2.44, 0.04, 21.66], [1.49, 8.13, 21.8], [0.91, 3.14, 22.36], [2.54, 6.07, 22.15], [3.89, 9.01, 22.31], [3.38, 4.01, 22.68], [2.43, 2.49, 23.13], [1.84, 0.75, 23.32], [0.8, 5.64, 23.4], [4.82, 3.84, 23.8], [3.88, 2.2, 24.23], [3.95, 7.4, 24.79], [0.01, 19.3, 24.38], [1.45, 3.22, 24.67], [1.53, 8.27, 24.71], [0.7, 6.7, 24.84], [3.96, 4.75, 24.98], [0.5, 14.92, 6.59], [0.31, 13.3, 7.28], [4.35, 12.0, 6.6], [3.32, 16.55, 7.31], [4.79, 10.09, 7.63], [1.75, 12.71, 7.83], [0.88, 17.51, 7.79], [4.8, 15.9, 8.09], [4.26, 14.14, 8.56], [2.99, 18.89, 8.63], [2.41, 17.12, 8.76], [1.48, 15.59, 9.08], [0.92, 10.49, 9.55], [2.41, 13.54, 9.71], [3.92, 16.49, 9.62], [3.36, 11.36, 10.05], [2.44, 9.8, 10.3], [1.81, 17.81, 10.39], [0.62, 12.72, 10.88], [0.01, 11.0, 11.05], [3.95, 19.12, 11.27], [3.34, 14.1, 11.65], [0.0, 17.04, 11.67], [1.53, 10.32, 11.82], [0.91, 14.98, 12.17], [4.84, 13.41, 12.44], [4.24, 11.69, 12.62], [3.02, 16.35, 12.96], [2.42, 14.62, 13.14], [1.51, 13.05, 13.41], [0.91, 17.71, 13.75], [2.42, 10.98, 13.85], [3.93, 13.96, 13.94], [3.33, 18.61, 14.28], [2.42, 17.04, 14.55], [1.82, 15.32, 14.73], [0.6, 10.27, 15.07], [0.0, 18.25, 15.25], [3.93, 16.68, 15.52], [3.33, 11.63, 15.86], [4.84, 14.61, 15.95], [1.51, 17.58, 16.05], [0.91, 12.53, 16.39], [4.84, 10.96, 16.66], [4.24, 18.95, 16.84], [3.02, 13.9, 17.18], [2.42, 12.17, 17.36], [1.51, 10.6, 17.63], [0.91, 15.26, 17.97], [2.42, 18.23, 18.06], [3.93, 11.5, 18.15], [3.33, 16.16, 18.49], [2.42, 14.59, 18.76], [1.82, 12.87, 18.95], [0.6, 17.52, 19.29], [0.0, 15.8, 19.47], [3.93, 14.23, 19.74], [3.34, 18.93, 20.14], [4.82, 12.15, 20.13], [1.52, 15.14, 20.27], [0.88, 10.08, 20.57], [0.01, 18.23, 20.89], [4.25, 16.51, 21.07], [3.01, 11.4, 21.35], [2.39, 9.7, 21.53], [1.52, 17.86, 21.89], [0.89, 12.74, 22.19], [2.54, 15.74, 22.25], [3.94, 18.73, 22.44], [3.33, 13.61, 22.64], [2.39, 12.06, 22.95], [1.77, 10.37, 23.11], [0.71, 15.03, 23.35], [4.81, 13.24, 23.66], [3.89, 11.64, 23.9], [3.74, 16.49, 24.85], [4.67, 9.62, 24.28], [1.46, 12.56, 24.52], [1.32, 17.45, 24.78], [0.51, 15.88, 24.89], [4.03, 13.93, 25.03], [2.2, 4.94, 36.61], [1.39, 3.55, 35.73], [0.58, 2.16, 34.73], [0.58, 2.16, 32.77], [0.61, 2.16, 30.76], [2.2, 4.92, 29.85], [1.4, 3.56, 28.81], [1.46, 3.48, 26.77], [2.2, 7.71, 36.61], [1.39, 6.32, 35.73], [0.58, 4.94, 34.73], [0.58, 4.93, 32.77], [0.58, 4.92, 30.79], [2.2, 7.72, 29.81], [1.4, 6.3, 28.93], [1.34, 6.21, 26.94], [4.63, 6.32, 36.61], [3.82, 4.94, 35.73], [3.0, 3.55, 34.73], [3.01, 3.55, 32.77], [3.03, 3.52, 30.77], [4.62, 6.32, 29.84], [3.8, 4.94, 28.88], [3.86, 4.83, 26.93], [2.2, 10.48, 36.61], [1.39, 9.1, 35.73], [0.58, 7.71, 34.73], [0.58, 7.71, 32.77], [0.59, 7.73, 30.78], [2.21, 10.48, 29.75], [1.4, 9.1, 28.78], [1.44, 8.93, 26.74], [4.63, 9.1, 36.61], [3.82, 7.71, 35.73], [3.0, 6.32, 34.73], [3.01, 6.32, 32.77], [3.0, 6.33, 30.79], [4.63, 9.1, 29.77], [3.8, 7.7, 28.84], [3.8, 7.63, 26.84], [2.2, 13.26, 36.61], [1.39, 11.87, 35.73], [0.58, 10.48, 34.73], [0.58, 10.48, 32.77], [0.6, 10.48, 30.75], [2.19, 13.24, 29.8], [1.39, 11.87, 28.75], [1.44, 12.04, 26.67], [4.63, 11.87, 36.61], [3.82, 10.48, 35.73], [3.0, 9.1, 34.73], [3.01, 9.09, 32.77], [3.02, 9.12, 30.76], [4.62, 11.86, 29.78], [3.82, 10.48, 28.81], [3.81, 10.57, 26.72], [2.2, 16.03, 36.61], [1.39, 14.64, 35.73], [0.58, 13.26, 34.73], [0.58, 13.25, 32.77], [0.58, 13.24, 30.77], [2.17, 16.03, 29.83], [1.38, 14.63, 28.88], [1.26, 14.9, 26.86], [4.63, 14.64, 36.61], [3.82, 13.26, 35.73], [3.0, 11.87, 34.73], [3.01, 11.87, 32.77], [3.02, 11.85, 30.76], [4.6, 14.63, 29.82], [3.79, 13.25, 28.85], [3.86, 13.39, 26.89], [2.2, 18.8, 36.61], [1.39, 17.42, 35.73], [0.58, 16.03, 34.73], [0.58, 16.03, 32.77], [0.56, 16.03, 30.79], [2.19, 18.81, 29.82], [1.37, 17.44, 28.85], [1.36, 17.56, 26.85], [4.63, 17.42, 36.61], [3.82, 16.03, 35.73], [3.0, 14.64, 34.73], [3.01, 14.64, 32.77], [2.99, 14.63, 30.78], [4.6, 17.42, 29.82], [3.77, 16.04, 28.87], [3.66, 16.2, 26.89], [2.2, 2.17, 36.61], [1.39, 0.78, 35.73], [0.58, 18.8, 34.73], [0.58, 18.8, 32.77], [0.57, 18.81, 30.78], [2.21, 2.16, 29.77], [1.39, 0.77, 28.85], [1.37, 0.8, 26.74], [4.63, 0.78, 36.61], [3.82, 18.8, 35.73], [3.0, 17.41, 34.73], [3.01, 17.41, 32.77], [2.99, 17.42, 30.79], [4.62, 0.78, 29.79], [3.79, 18.8, 28.88], [3.79, 18.88, 26.78], [4.63, 3.55, 36.61], [3.82, 2.16, 35.73], [3.0, 0.78, 34.73], [3.01, 0.78, 32.77], [3.01, 0.79, 30.77], [4.63, 3.54, 29.79], [3.82, 2.15, 28.78], [3.82, 2.14, 26.67]], "relaxed_positions_A": [[0.5, 5.21, 6.59], [0.31, 3.6, 7.28], [4.35, 2.3, 6.6], [3.32, 6.84, 7.31], [4.79, 0.38, 7.63], [1.75, 3.0, 7.83], [0.88, 7.8, 7.79], [4.8, 6.2, 8.09], [4.26, 4.43, 8.56], [2.99, 9.19, 8.63], [2.41, 7.42, 8.76], [1.48, 5.88, 9.08], [0.92, 0.79, 9.55], [2.41, 3.83, 9.71], [3.92, 6.79, 9.62], [3.36, 1.66, 10.05], [2.44, 0.09, 10.3], [1.81, 8.1, 10.39], [0.62, 3.01, 10.88], [0.01, 1.29, 11.05], [3.95, 9.41, 11.27], [3.34, 4.39, 11.65], [0.0, 7.33, 11.67], [1.53, 0.62, 11.82], [0.91, 5.28, 12.17], [4.84, 3.71, 12.44], [4.24, 1.99, 12.62], [3.02, 6.64, 12.96], [2.42, 4.92, 13.14], [1.51, 3.35, 13.41], [0.91, 8.0, 13.75], [2.42, 1.28, 13.85], [3.93, 4.25, 13.94], [3.33, 8.91, 14.28], [2.42, 7.34, 14.55], [1.82, 5.61, 14.73], [0.6, 0.56, 15.07], [0.0, 8.55, 15.25], [3.93, 6.98, 15.52], [3.33, 1.93, 15.86], [4.84, 4.9, 15.95], [1.51, 7.88, 16.05], [0.91, 2.83, 16.39], [4.84, 1.26, 16.66], [4.24, 9.24, 16.84], [3.02, 4.19, 17.18], [2.42, 2.47, 17.36], [1.51, 0.9, 17.63], [0.91, 5.55, 17.97], [2.42, 8.53, 18.06], [3.93, 1.8, 18.15], [3.33, 6.46, 18.49], [2.42, 4.89, 18.76], [1.82, 3.16, 18.95], [0.6, 7.82, 19.29], [0.0, 6.09, 19.47], [3.93, 4.52, 19.74], [3.3, 9.15, 20.02], [4.83, 2.48, 20.23], [1.51, 5.42, 20.26], [0.92, 0.43, 20.67], [4.82, 8.53, 20.82], [4.25, 6.79, 21.03], [3.05, 1.78, 21.54], [2.43, 0.06, 21.65], [1.48, 8.14, 21.78], [0.89, 3.16, 22.34], [2.55, 6.1, 22.2], [3.89, 9.02, 22.29], [3.37, 4.03, 22.65], [2.4, 2.51, 23.12], [1.81, 0.77, 23.28], [0.76, 5.66, 23.36], [4.8, 3.86, 23.78], [3.86, 2.25, 24.21], [3.9, 7.4, 24.75], [0.01, 19.28, 24.4], [1.44, 3.25, 24.64], [1.49, 8.24, 24.67], [0.64, 6.69, 24.83], [3.95, 4.79, 24.95], [0.5, 14.92, 6.59], [0.31, 13.3, 7.28], [4.35, 12.0, 6.6], [3.32, 16.55, 7.31], [4.79, 10.09, 7.63], [1.75, 12.71, 7.83], [0.88, 17.51, 7.79], [4.8, 15.9, 8.09], [4.26, 14.14, 8.56], [2.99, 18.89, 8.63], [2.41, 17.12, 8.76], [1.48, 15.59, 9.08], [0.92, 10.49, 9.55], [2.41, 13.54, 9.71], [3.92, 16.49, 9.62], [3.36, 11.36, 10.05], [2.44, 9.8, 10.3], [1.81, 17.81, 10.39], [0.62, 12.72, 10.88], [0.01, 11.0, 11.05], [3.95, 19.12, 11.27], [3.34, 14.1, 11.65], [0.0, 17.04, 11.67], [1.53, 10.32, 11.82], [0.91, 14.98, 12.17], [4.84, 13.41, 12.44], [4.24, 11.69, 12.62], [3.02, 16.35, 12.96], [2.42, 14.62, 13.14], [1.51, 13.05, 13.41], [0.91, 17.71, 13.75], [2.42, 10.98, 13.85], [3.93, 13.96, 13.94], [3.33, 18.61, 14.28], [2.42, 17.04, 14.55], [1.82, 15.32, 14.73], [0.6, 10.27, 15.07], [0.0, 18.25, 15.25], [3.93, 16.68, 15.52], [3.33, 11.63, 15.86], [4.84, 14.61, 15.95], [1.51, 17.58, 16.05], [0.91, 12.53, 16.39], [4.84, 10.96, 16.66], [4.24, 18.95, 16.84], [3.02, 13.9, 17.18], [2.42, 12.17, 17.36], [1.51, 10.6, 17.63], [0.91, 15.26, 17.97], [2.42, 18.23, 18.06], [3.93, 11.5, 18.15], [3.33, 16.16, 18.49], [2.42, 14.59, 18.76], [1.82, 12.87, 18.95], [0.6, 17.52, 19.29], [0.0, 15.8, 19.47], [3.93, 14.23, 19.74], [3.34, 18.93, 20.13], [4.82, 12.16, 20.16], [1.52, 15.15, 20.27], [0.87, 10.08, 20.54], [0.01, 18.24, 20.88], [4.23, 16.53, 21.05], [2.98, 11.4, 21.32], [2.38, 9.7, 21.51], [1.52, 17.89, 21.87], [0.9, 12.73, 22.16], [2.6, 15.8, 22.41], [3.93, 18.75, 22.42], [3.34, 13.61, 22.59], [2.4, 12.06, 22.93], [1.77, 10.38, 23.08], [0.7, 15.0, 23.32], [4.81, 13.23, 23.64], [3.91, 11.63, 23.82], [3.69, 16.43, 24.75], [4.65, 9.62, 24.29], [1.45, 12.54, 24.48], [1.3, 17.39, 24.73], [0.47, 15.85, 24.87], [4.01, 13.9, 24.99], [2.19, 4.92, 36.6], [1.38, 3.53, 35.72], [0.57, 2.15, 34.72], [0.57, 2.14, 32.76], [0.59, 2.14, 30.74], [2.18, 4.9, 29.82], [1.39, 3.52, 28.78], [1.44, 3.45, 26.76], [2.19, 7.69, 36.6], [1.38, 6.31, 35.72], [0.57, 4.92, 34.72], [0.57, 4.92, 32.76], [0.56, 4.89, 30.77], [2.19, 7.7, 29.79], [1.39, 6.28, 28.9], [1.31, 6.18, 26.92], [4.61, 6.31, 36.6], [3.8, 4.92, 35.72], [2.99, 3.53, 34.72], [2.99, 3.53, 32.76], [3.01, 3.5, 30.75], [4.6, 6.3, 29.82], [3.78, 4.91, 28.86], [3.84, 4.81, 26.9], [2.19, 10.47, 36.6], [1.38, 9.08, 35.72], [0.57, 7.69, 34.72], [0.57, 7.69, 32.76], [0.57, 7.7, 30.76], [2.19, 10.46, 29.74], [1.38, 9.08, 28.76], [1.42, 8.89, 26.72], [4.61, 9.08, 36.6], [3.8, 7.69, 35.72], [2.99, 6.3, 34.72], [2.99, 6.3, 32.76], [2.99, 6.31, 30.78], [4.61, 9.09, 29.76], [3.79, 7.69, 28.82], [3.77, 7.61, 26.82], [2.19, 13.24, 36.6], [1.38, 11.85, 35.72], [0.57, 10.46, 34.72], [0.57, 10.46, 32.76], [0.58, 10.46, 30.74], [2.17, 13.22, 29.78], [1.38, 11.85, 28.72], [1.42, 12.03, 26.66], [4.61, 11.85, 36.6], [3.8, 10.46, 35.72], [2.99, 9.08, 34.72], [2.99, 9.08, 32.76], [3.0, 9.09, 30.75], [4.61, 11.84, 29.76], [3.8, 10.46, 28.8], [3.8, 10.54, 26.69], [2.19, 16.01, 36.6], [1.38, 14.62, 35.72], [0.57, 13.24, 34.72], [0.57, 13.23, 32.76], [0.56, 13.22, 30.76], [2.16, 16.01, 29.8], [1.37, 14.61, 28.85], [1.23, 14.87, 26.84], [4.61, 14.62, 36.6], [3.8, 13.24, 35.72], [2.99, 11.85, 34.72], [2.99, 11.85, 32.76], [3.0, 11.83, 30.75], [4.59, 14.61, 29.8], [3.78, 13.22, 28.83], [3.85, 13.38, 26.86], [2.19, 18.78, 36.6], [1.38, 17.4, 35.72], [0.57, 16.01, 34.72], [0.57, 16.01, 32.76], [0.56, 16.0, 30.77], [2.17, 18.79, 29.81], [1.35, 17.43, 28.82], [1.33, 17.53, 26.82], [4.61, 17.4, 36.6], [3.8, 16.01, 35.72], [2.99, 14.62, 34.72], [2.99, 14.62, 32.76], [2.98, 14.61, 30.77], [4.58, 17.41, 29.81], [3.76, 16.02, 28.83], [3.63, 16.18, 26.84], [2.19, 2.15, 36.6], [1.38, 0.76, 35.72], [0.57, 18.78, 34.72], [0.57, 18.78, 32.76], [0.55, 18.79, 30.78], [2.19, 2.13, 29.76], [1.37, 0.75, 28.82], [1.34, 0.77, 26.72], [4.61, 0.76, 36.6], [3.8, 18.78, 35.72], [2.99, 17.4, 34.72], [2.99, 17.39, 32.76], [2.98, 17.39, 30.78], [4.6, 0.75, 29.78], [3.76, 18.78, 28.86], [3.76, 18.87, 26.75], [4.61, 3.53, 36.6], [3.8, 2.15, 35.72], [2.99, 0.76, 34.72], [2.99, 0.76, 32.76], [2.99, 0.77, 30.76], [4.61, 3.51, 29.77], [3.8, 2.12, 28.74], [3.8, 2.12, 26.67]], "largest_force_eV_per_A": 0.182}, "notes_on_the_results": {"warnings": ["The crystals have begun to react or mix, and the values include that. These atoms have lost at least half of their shortest bonds to their own crystal, and are bonded to the other: 1 O of CdAs₂O₆ (from As to Pd)."]}, "run_times": ["structure search with the learned potential PET-MAD and D3 (274 atoms): 1,112 s on 16 vCPUs (AMD EPYC).", "r²SCAN+rVV10 potentials and edges of a bulk crystal in our DFT code (9 atoms): 6 s on 16 vCPUs (AMD EPYC).", "HSE06 band edges of a bulk crystal in our DFT code (9 atoms): 12 s on 16 vCPUs (AMD EPYC).", "r²SCAN+rVV10 relaxation of a slab in our DFT code, 3 runs (112 to 274 atoms): 319 to 3,569 s each on 16 vCPUs (AMD EPYC).", "r²SCAN+rVV10 single point of a slab in our DFT code (274 atoms): 503 s on 60 vCPUs (AMD EPYC).", "r²SCAN+rVV10 single point of a slab in our DFT code, 2 runs (112 to 162 atoms): 307 to 346 s each on 16 vCPUs (AMD EPYC)."]}